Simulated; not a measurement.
{"reaction": "SiCl4 + H → SiCl3 + HCl", "what": "Abstraction in the gas: H takes Cl from Si.", "about": "One reaction of two uncharged molecules in the gas. The first is a precursor for atomic layer or chemical vapour deposition, a fragment of one or the product of its earlier exchanges, and the other a co-reactant, etchant, by-product or radical that it may meet. Such reactions run where doses overlap, and are only analogues of those on a surface. The reaction was listed by rule, so the same pair may react faster in another way, and its molecules may never have been made. Each is taken as a monomer, though some, such as BH3 and many of Al's, dimerise. Formulas show which atoms are joined, and no multiple bonds.", "method": {"program": "PySCF 2.15.1, in Gaussian basis sets with density fitting. Elements beyond Kr have scalar-relativistic core potentials, and lighter ones no relativity.", "search": "The learned potential OrbMol-v2 searched each molecule's shapes, conformers and spins. It sought the path from random guesses with the bonds half made, and by drawing the free molecules together, and followed each saddle down on both sides. Isomers of one complex are taken to interconvert freely.", "structures": "The lowest few forms of each molecule and the lowest path's saddles were relaxed in ωB97X-D3(BJ), in def2-TZVP with def2-SVP on C and H. So were that path's intermediates, and the reactants' complex and the deepest one where the potential binds them by over 34 kJ/mol, in one whole spin. That functional also gave the harmonic vibrations (by finite differences), the dipoles, the Mayer bond orders and the Hirshfeld charges, whose free atoms are spherical, spin-restricted Hartree–Fock ones.", "energies": "Single points on those structures in def2-TZVPD, with no counterpoise correction. ωB97M-V is the main method, and each molecule has the spin that is lowest in it. Open shells are unrestricted, and so is a singlet saddle, pair's complex or molecule with a partly filled d shell, where ωB97X-D3(BJ) finds that lower. Those states were tested for stability only in that functional, from which the others start. The d⁰ molecules of Cr, Ru and Os were tested too, unless a doubt says otherwise, but are taken as open shells only where all four functionals prefer that by 8 kJ/mol or more, since exact exchange favours it. Other singlet molecules are restricted and untested. r²SCAN has no exact exchange, and usually puts barriers too low. Spin–orbit coupling is left out, but for the levels of free O, OH and halogen atoms, which are from separate first-order PBE0 runs in our DFT code.", "CCSD(T)": "On restricted Hartree–Fock orbitals with a frozen core, in def2-TZVPP, plus MP2's change on going to def2-QZVPP. It isn't extrapolated to a complete basis. Transition metals' outer s and p shells, and the d shells of Ga to Br and In to I, are correlated in these valence bases with no counterpoise correction, which overbinds their saddles and complexes (by up to 26 kJ/mol, or 39%, in a few tests in MP2).", "thermal_terms": "Ideal gases at 1 bar, of rigid rotors with unscaled harmonic vibrations, each in one conformer. The entropy of modes under about 100 cm⁻¹ is damped by Grimme's formula. All the methods share these terms.", "rates": "Transition-state theory from the free reactants over each saddle, with Eckart's tunnelling. That is in series with their meeting, as hard spheres 5 Å across, and with the products' parting, by detailed balance with such a meeting (or for a single product, with its falling apart at kT/h). They're forward rates, in the limit of high pressure, with any complex in a steady state. An error of 10 kJ/mol changes one eightfold at 300 °C. The shared entropies' error can be tenfold too, and isn't in the spread."}, "known_errors": ["Against measurements on small molecules, ωB97M-V missed three of our five marks. Its reaction enthalpies are off by 7 kJ/mol on average (8%) in 27 cases with no transition metal, which passed, and by 20 (24%) in 14 with one, which missed. Its 16 rates of abstraction are off threefold on average, which passed. Its 12 other rates are off twentyfold, and their changes between like cases by 106%, which missed. The worst are its only two of transition metals: Ti(NMe2)4 with NH3 is ten million times too slow, for no known reason, and Fe(CO)4 with H2, which changes spin, 20,000 times too fast. Its 20 activation energies are off by 7 kJ/mol (42%), which missed. In that order CCSD(T), which lacks that Ti case, is off by 6%, 16%, elevenfold, eightfold and 21%. Four more cases have no calculated rate. Nearly all the rates are of silanes and germanes, and none is of Mo, W, Ru, Rh or Ir, nor of an exchange between centres, a silylation, an addition to an oxo or a transfer of O.", "In 47 random cases with a rate, most of them small, a separate search from other random starts gave one over ten times higher in 1 (2%), by 300,000 times, and over ten times lower in 2.", "DFT refines only the potential's lowest saddle for a stage, unless that fails. "], "molecules": {"SiCl4": {"spin": "singlet", "reacting_bonds": ["Si–Cl 2.02 Å, order 1.25"], "charges_e": ["Si +0.34"], "dipole_D": 0.01, "symmetry_number": 12}, "H": {"spin": "doublet", "dipole_D": 0.0, "symmetry_number": 1}, "SiCl3": {"spin": "doublet", "dipole_D": 0.59, "symmetry_number": 3}, "HCl": {"spin": "singlet", "reacting_bonds": ["H–Cl 1.28 Å, order 0.99"], "dipole_D": 1.26, "symmetry_number": 1}}, "reaction_enthalpy_at_298_K_kJ_mol": {"ωB97M-V": 33.0, "PW6B95-D3(BJ)": 21.3, "PBE0-D3(BJ)": 23.5, "r²SCAN-D4": 17.1, "CCSD(T)": 26.5, "range": "15.9 kJ/mol, 65% of their mean size", "signs": "agree"}, "of_which_zero_point_kJ_mol": 11.7, "reaction_entropy_at_298_K_J_mol_K": 60.8, "ωB97M-V_reaction_free_energy_at_1_bar_kJ_mol": {"100 °C": 10.3, "200 °C": 4.5, "300 °C": -1.0, "400 °C": -6.2}, "paths": [{"whole_spin": "doublet", "tries": 216, "path": "The lowest found. A lower one may exist.", "stages": [{"saddle_between": "the reactants' complex and the products' complex, by descents in DFT", "imaginary_mode_cm-1": "641i", "enthalpy_over_the_free_reactants_at_298_K_kJ_mol": {"ωB97M-V": 83.4, "PW6B95-D3(BJ)": 66.7, "PBE0-D3(BJ)": 61.0, "r²SCAN-D4": 47.8, "CCSD(T)": 84.3, "range": "36.5 kJ/mol, 53% of their mean size", "signs": "agree"}, "of_which_zero_point_kJ_mol": 3.9, "entropy_at_298_K_J_mol_K": -77.5, "parting": ["Si–Cl 2.29 Å, order 0.79"], "forming": ["H–Cl 1.49 Å, order 0.53"], "other_bonds_between_the_two": ["Si–H 3.78 Å, order 0.13"], "charge_on_the_first_reactants_atoms_e": -0.05, "spin_on_them": 0.62, "structure_Å": "Cl 0.00 0.00 0.00; Si -1.36 1.24 0.85; Cl -0.48 2.31 2.33; Cl -2.10 2.51 -0.56; Cl -3.08 0.00 1.72; H -4.20 -0.80 2.28"}]}], "rates": {"°C": [100, 200, 300, 400], "log10_rate_constant_cm3_per_molecule_and_s": {"ωB97M-V": [-22.1, -19.5, -17.8, -16.6], "PW6B95-D3(BJ)": [-19.7, -17.7, -16.3, -15.4], "PBE0-D3(BJ)": [-18.9, -17.0, -15.8, -14.9], "r²SCAN-D4": [-17.1, -15.6, -14.6, -13.9], "CCSD(T)": [-22.2, -19.6, -17.9, -16.7], "range": [5.1, 4.0, 3.3, 2.8]}, "ωB97M-V_log10_chance_per_collision": [-13.4, -10.9, -9.3, -8.1], "ωB97M-V_limited_at_300_°C_by": "a saddle", "ωB97M-V_tunnelling_factor_at_the_highest_saddle": [1.3, 1.2, 1.1, 1.1]}, "run_times": ["search over shapes, conformers and spins, with the learned potential OrbMol-v2, 3 runs (2 to 5 atoms): 10 to 13 s each on 4 vCPUs (AMD EPYC, Intel Xeon).", "ωB97X-D3(BJ) relaxations and vibrations, and single points in four functionals, in PySCF (5 atoms): 105 s on 8 vCPUs (AMD EPYC).", "ωB97X-D3(BJ) relaxations and vibrations, and single points in four functionals, in PySCF, 3 runs (1 to 4 atoms): 3 to 217 s each on 4 vCPUs (AMD EPYC).", "search for a reaction's path, with the learned potential OrbMol-v2, 2 runs (6 atoms): 50 to 130 s each on 16 vCPUs (Intel Xeon).", "ωB97X-D3(BJ) saddle search and vibrations, and single points in four functionals, in PySCF (6 atoms): 719 s on 8 vCPUs (Intel Xeon).", "CCSD(T) in a triple-zeta basis, and MP2 in that and a quadruple-zeta one, in PySCF, 3 runs (4 to 6 atoms): 164 to 1,024 s each on 8 vCPUs (AMD EPYC).", "CCSD(T) in a triple-zeta basis, and MP2 in that and a quadruple-zeta one, in PySCF, 2 runs (1 to 2 atoms): 2 to 4 s each on 4 vCPUs (AMD EPYC)."]}